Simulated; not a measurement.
{"formula": "V4NiGa", "space_group": "Cmmm", "property": "orbital make-up of the electronic states", "method": {"name": "r²SCAN, with Löwdin's projections of the states", "program": "our DFT code", "known_error": "In our tests on 61 crystals, our DFT code and VASP agreed within 0.05 eV on a centre and 1 point on a share nine times in ten, but another choice of orbitals often changes a share by 10 to 60% of itself, and typically moves a centre by 0.1 eV, or by 0.3 for an early metal's d and 0.7 for a metal's p."}, "notes": ["Our DFT code projects the states on free atoms' orbitals, made orthogonal by Löwdin's method, and our own script averages over energy, so counts and shares are approximate.", "A shell's centre is the mean energy of the middle 80% of its filled states, over all its element's atoms, and its marks are the means around their 10% and 90% points. Its count includes its share of the bonds, so a formally empty shell has one too.", "Energies are from the Fermi level, and states are counted down to −12 eV, or −17 for V 3d, Ga 4s and Ga 4p. A shell may have gaps between its marks, so its centre is a mean and needn't be a level. Weight in a distant band can pull a mark far out, and the centre too.", "Densities of states are of both spins, and are converged to about 5%, except beside narrow peaks and in dips. Those at the Fermi level are averaged over about 0.1 eV, so beside a steep edge they take in its tail.", "The rest of the states lies in shells that aren't named, such as most elements' outer s, or in no orbital, as between the atoms. Most metals' empty p shells aren't projected on, so their neighbours' counts and shares take in part of that weight."], "structure": {"cell": {"a": 3.917, "b": 12.491, "c": 3.137}, "sites": [["V", "4i", 0, 0.3293, 0], ["V", "4j", 0, 0.1636, 0.5], ["Ni", "2a", 0, 0, 0], ["Ga", "2c", 0.5, 0, 0.5]], "relaxed_in": "r²SCAN", "starting_structure": "a guess, made by putting other elements into another crystal's structure, and relaxing or resizing it with learned potentials"}, "values": {"filled_shells": {"V 3d": {"electrons_per_atom": 4.0, "centre_eV": -1.62, "lower_mark_eV": -3.4, "upper_mark_eV": -0.4}, "Ni 3d": {"electrons_per_atom": 8.8, "centre_eV": -2.28, "lower_mark_eV": -3.5, "upper_mark_eV": -1.0}, "Ga 4s": {"electrons_per_atom": 1.2, "centre_eV": -7.31, "lower_mark_eV": -9.3, "upper_mark_eV": -3.1}, "Ga 4p": {"electrons_per_atom": 2.7, "centre_eV": -3.37, "lower_mark_eV": -6.3, "upper_mark_eV": -0.8}}, "states_at_the_fermi_level_per_eV_per_atom": 0.62, "mean_states_per_eV_per_atom_in_ranges_from_the_fermi_level": {"−1.5 to 0 eV": 1.29, "−0.3 to 0 eV": 0.78, "0 to 0.3 eV": 0.65, "0 to 1.5 eV": 0.73}, "shares_at_the_fermi_level_percent": {"V 3d": 71, "Ni 3d": 11, "Ga 4p": 5, "Ga 4s": 1, "the rest": 12}, "states_at_the_fermi_level_per_eV_per_atom_of_its_element": {"V 3d": 0.66, "Ni 3d": 0.39, "Ga 4s": 0.035, "Ga 4p": 0.2}}, "ground_state": {"method": "r²SCAN", "program": "our DFT code", "energy_above_hull_meV_per_atom": 10, "magnetic_order": "none"}, "notes_on_the_results": {"notes": ["Within 1.5 eV of the Fermi level the density of states, per eV and atom and averaged over about 0.1 eV, is highest (1.74) at −1.40 eV. Within 1.5 eV of the Fermi level it is lowest (0.51) at +0.90 eV."]}, "run_times": {"this_property": ["Our DFT code, r²SCAN single point with density of states (6 atoms, 1,100 k-points, 6,804-point k-mesh for the density of states): 24 s on 16 vCPUs (AMD EPYC)."]}}